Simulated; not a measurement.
{"formula": "Fr2RbLuF6", "space_group": "Fm-3m", "property": "electric field gradients and quadrupole couplings", "method": {"name": "r²SCAN", "program": "dft", "known_error": "In our tests on 74 crystals, 83 quadrupole couplings of various elements lay typically 10% from the measured ones, and within 25% four times in five, though small ones can be far off."}, "notes": ["The gradients are for atoms at rest. Vzz is the tensor's principal value of largest size.", "Spin–orbit coupling is left out, which can move the gradients at and beside Lu. In our tests it moved some heavy elements' by next to nothing, and Bi's in Bi₂Se₃ by over half.", "The remaining notes are on the crystal's structure and ground state.", "Nearly all the compounds of Fr from which the hull is built are copies of like elements' compounds, so a missing competing phase is likelier than usual.", "r²SCAN puts Lu's filled 4f levels above fluorine's 2p band, so a fluoride's gap can be too narrow in r²SCAN. In our tests two Lu fluorides' gaps lay 1.2 to 1.3 eV under those with Y in place of Lu, against 0.2 to 0.3 in HSE06.", "The gap of a halide in r²SCAN is typically 25 to 35% too narrow, by our tests.", "With spin–orbit coupling a gap in r²SCAN is usually too narrow, so it needn't be nearer the real one than the gap without."], "structure": {"cell": {"a": 9.632}, "sites": [["Fr", "8c", 0.25, 0.25, 0.25], ["Rb", "4a", 0, 0, 0], ["Lu", "4b", 0.5, 0.5, 0.5], ["F", "24e", 0.2789, 0, 0]], "relaxed_in": "r²SCAN", "starting_structure": "a guess, made by putting other elements into another crystal's structure, with its cell estimated from like compounds, by learned potentials and a fit to DFT's volumes"}, "values": {"sites": {"Fr": {"Vzz_1e21_V_per_m2": 0.0}, "Rb": {"Vzz_1e21_V_per_m2": 0.0}, "Lu": {"Vzz_1e21_V_per_m2": 0.0}, "F": {"Vzz_1e21_V_per_m2": 0.54, "asymmetry": 0.0, "Vzz_axis": "along ⟨100⟩ (towards a neighbouring Lu)"}}}, "ground_state": {"method": "r²SCAN", "program": "dft", "energy_above_hull_meV_per_atom": 0, "magnetic_order": "none"}, "notes_on_the_results": {"notes": ["Among the atoms of F, Vzz lies along 3 different directions.", "By Löwdin's projections, F's p orbital along the axis of Vzz holds 1.89 electrons, and the two across it 1.91 each on average. These counts move charge from anions to cations, so they compare only between sites with like neighbours, and to about 0.03 electron. In our tests an imbalance of under 0.2 electron followed the gradient poorly."]}, "run_times": {"this_property": ["r²SCAN single point with electric field gradients (10 atoms, 6×6×6 k-mesh): 15 s on 4 vCPUs (Intel Xeon).", "r²SCAN single point (10 atoms, 6×6×6 k-mesh): 17 s on 4 vCPUs (Intel Xeon).", "Together these used 2.1 vCPU-minutes."]}}